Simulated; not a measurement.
{"material": "P4/mmm MnIr(110) on Pnma CuSbS₂(001)", "family": "metals on semiconductors and insulators", "design": {"substrate": "CuSbS2", "film": "MnIr", "fit": 1}, "method": "One abrupt interface between two stoichiometric slabs in vacuum, at 0 K, with the film strained to the substrate. Indices are on the axes of each space group's standard setting. Each crystal was relaxed beforehand in r²SCAN+rVV10 in VASP. The learned potential PET-MAD ranked its faces and endings, and with D3 chose the arrangement, and but for magnetic metals and some other magnets set the film's thinning and inner displacements and each slab's far face, which DFT holds as they are. r²SCAN+rVV10 in our DFT code (PAW, 480 eV, dipole correction) relaxed up to 6 Å on each side of the interface, and the same atoms of each slab alone, for up to three pairs of endings. The values are those of the pair with the highest work of separation less the cost of its two cuts, which is the potential's less what the bare slabs gain in DFT. Band edges are those of the unstrained bulk crystals in HSE06, plus any spin–orbit shift from r²SCAN in VASP, lined up by the atoms' potentials in each slab's middle, and followed to the interface along any field there.", "check_against_measurements": {"summary": "The barriers were compared with published measurements on 249 pairs, whatever face was measured and with a pair's two barriers related by its measured gap, and were 0.45 eV off for electrons and 0.53 for holes (root mean square), with the largest misses on wide gaps. Their differences between two substrates under one metal beat predicting none, though for electrons only narrowly without the gaps of over 5 eV, but those between two metals on one substrate didn't: they were 0.44 eV off against 0.38, though 70% of those measured at 0.2 eV or more had the right sign. The works were compared with those of 62 pairs, mostly from liquid drops on ceramics or glass and then raised by 28% (the median by which the solid metals' calculated surface energies exceed their liquids' measured surface tensions), and were 0.76 J/m² too high on average, most of all on nitrides, SiC and diamond, and their differences were worse than predicting none (1.04 against 0.54 J/m²). The dipole is unchecked. Where two metals' barriers were calculated to differ by 0.65 eV or more, the measured difference was typically a third of that, so a ranking of metals is the calculation's, and may not hold in real contacts. The 25 electron barriers that were calculated at 0.6 eV or less, with 1.5 eV or more for holes, were 0.5 eV too low on average. About a fifth of the library was added after this comparison: most of its magnets, ordered alloys and semimetals, every crystal of over 24 atoms, and those with Pr, Nd or a noble gas. Eleven electron barriers with those metals, seven of them Cr's, were then 0.77 eV off, or 0.43 without Cr on BN, which was 2.2 eV too low. Three more were stopped unfinished.", "properties": {"electron barrier": {"bar": "missed, with an error in a change of substrate of 0.63 eV, against a bar of 0.40 and 1.31 for predicting no change", "least_change_taken_as_resolved": "0.65 eV"}, "hole barrier": {"bar": "missed, with an error in a change of substrate of 0.80 eV, against a bar of 0.40 and 1.71 for predicting no change", "least_change_taken_as_resolved": "0.8 eV"}}, "failed": {"a barrier's change between two metals on one substrate": "an error of 0.44 eV, against a bar of 0.40 and 0.38 for predicting no change", "work of separation": "an error in a change of 1.04 J/m², against a bar of 0.45 and 0.54 for predicting no change"}}, "known_limit": "Against measurements of liquid metals on crystals with a gap, this method's works of separation did worse than predicting no change. They are those of ideal, clean faces, and can be many times the measured ones, above all on diamond, SiC and nitrides.", "warnings": ["r²SCAN often makes a magnetic metal's moments too large, as it may MnIr's.", "Nothing tests how far the two crystals would react in time, or whether this interface could be grown. Other faces, endings or oxygen contents can give very different values."], "caution": "Some of these results are doubtful; see the notes after them.", "substrate": {"formula": "CuSbS2", "space_group": "Pnma", "lattice_lengths_A": [6.042, 3.769, 14.415], "face": "(001)", "cells_in_the_ending": 1, "outer_planes_before_relaxing": "CuS, S at 1.2 Å, Sb at 1.7 Å", "on_the_relaxed_bare_face": "each element's outermost atom lies at a depth of 0.0 Å for S, 0.6 Å for Cu and 1.6 Å for Sb", "hse06_gap_eV": 1.64, "r2scan_rvv10_gap_without_spin_orbit_coupling_eV": 1.0, "spin_orbit_coupling_included": true, "bare_ionisation_energy_eV": 5.86, "bare_electron_affinity_eV": 4.22}, "film": {"formula": "MnIr", "space_group": "P4/mmm", "lattice_lengths_A": [2.728, 2.728, 3.598], "face": "(110)", "cells_in_the_ending": 1, "outer_planes_before_relaxing": "MnIr, MnIr at 1.9 Å", "on_the_relaxed_bare_face": "each element's outermost atom lies at a depth of 0.0 Å for Mn and 0.1 Å for Ir", "note": "The lattice lengths are the unstrained crystal's, and the bare levels the strained film's.", "bare_work_function_eV": 4.79}, "fit": "3 cells of MnIr(110) on 2 of CuSbS₂(001), with [001] along [010], in 45.5 Å² and 100 atoms; the film is strained by +4.7% and +4.4% in the plane and −5.0% along its normal", "values": {"electron_barrier_eV": 0.88, "hole_barrier_eV": 0.76, "work_of_separation_J_per_m2": 2.59, "shortest_distance_across_A": 2.35, "interface_dipole_eV": -0.31}, "standard_errors": {}, "definitions": {"electron_barrier_eV": "The substrate's conduction edge less the Fermi level.", "hole_barrier_eV": "The Fermi level less the substrate's valence edge.", "work_of_separation_J_per_m2": "The energy to part the interface into two relaxed slabs, with the film still strained.", "shortest_distance_across_A": "The shortest distance between an atom of the substrate and one of the film.", "interface_dipole_eV": "How far joining raises the film's levels against the substrate's, from where a common vacuum level puts them."}, "search": ["the learned potential PET-MAD, with D3's dispersion, relaxed 32 placings of 2 pairs of endings, and has a work of separation of 3.08 J/m² for this one", "CuSbS₂ ends, before relaxing and in one cell of its face, in CuS, S at 1.2 Å, Sb at 1.7 Å", "MnIr ends, before relaxing and in one cell of its face, in MnIr, MnIr at 1.9 Å", "MnIr's (110) is (100) on the fcc-like axes that are often used for it", "the potential has no spin, and was given V in place of Mn", "in the search, magnetic MnIr kept its bulk's structure throughout"], "other_endings": ["in the same DFT with CuSbS₂ ending in Sb, S at 0.5 Å, CuS at 1.6 Å, which ranks 0.23 J/m² behind: electron barrier 1.02 eV, hole barrier 0.62 eV, dipole +0.31 eV and work of separation 2.36 J/m², with a bare ionisation energy of 5.11 eV for CuSbS₂ and Mn–S nearest across (its joined cell's furthest atom, of Cu, moved 3.78 Å; less sure, for a rearranged joined cell and the start of a reaction or of mixing)"], "bonding": "shortest distance across 2.35 Å (Ir–S, the film's atom first); contacts within 1.17 times their covalent radii and 0.7 Å of both atoms' shortest: Ir–S 8.8 per nm² at 2.35–2.55 Å, Mn–S 8.8 per nm² at 2.38–2.50 Å, Ir–Cu 8.8 per nm² at 2.59–2.79 Å, Mn–Cu 8.8 per nm² at 2.59–2.86 Å, Ir–Sb 4.4 per nm² at 2.78 Å, Mn–Sb 2.2 per nm² at 2.91 Å", "magnetism": ["bulk MnIr is antiferromagnetic, with 3.4 µB on Mn, which came lowest from 6 collinear starts in VASP's r²SCAN before it was relaxed, by 252 meV for each magnetic atom; longer and non-collinear orders weren't tried, and the real crystal's may differ", "in our DFT code's spheres, which differ from VASP's, its magnetic atoms nearest the interface have 3.5 to 3.8 µB on Mn, against 4.0 µB on Mn at the bare face; inside the slab they have 3.5 µB on Mn", "MnIr's cells are counted as magnetic ones, and its slab's moments needn't cancel", "with spins started as in the bulk, the joined cell has 0.7 µB, and its parts 0.3"], "moments_of_the_structures_atoms_bohr_magnetons": [0.0, 0.0, 0.0, -0.0, 0.0, 0.0, 0.0, -0.0, 0.0, 0.0, 0.0, -0.0, 0.0, -0.0, -0.0, 0.0, -0.0, 0.0, 0.0, -0.0, 0.0, 0.0, 0.0, 0.0, 0.0, 0.0, 0.0, 0.0, 0.0, -0.0, 0.04, -0.02, 0.0, 0.0, -0.0, -0.0, 0.0, -0.0, -0.0, -0.0, 0.0, -0.0, -0.0, -0.0, -0.0, -0.0, -0.0, -0.0, -0.0, -0.0, -0.0, 0.0, -0.0, -0.0, -0.0, -0.0, 0.0, -0.0, -0.0, 0.0, -0.03, 0.0, 0.03, -0.01, 0.24, -3.98, 3.6, 0.14, 0.08, -3.52, 3.62, -0.13, 0.05, -3.67, 3.55, 0.09, 0.24, -3.98, 3.59, 0.13, 0.07, -3.51, 3.62, -0.1, 0.04, -3.53, 3.76, -0.09, 0.24, -3.98, 3.6, 0.13, 0.09, -3.51, 3.57, -0.1, -0.02, -3.57, 3.49, 0.1], "structure": {"cell_A": [[3.769, 0.0, 0.0], [0.0, 12.085, 0.0], [0.0, 0.0, 51.84]], "symbols": "S Cu S Sb Sb S Cu S S Cu S Sb Sb S Cu S S Cu S Sb Sb S Cu S S Cu S Sb Sb S Cu S S Cu S Sb Sb S Cu S S Cu S Sb Sb S Cu S S Cu S Sb Sb S Cu S S Cu S Sb Sb S Cu S Ir Mn Mn Ir Ir Mn Mn Ir Ir Mn Mn Ir Ir Mn Mn Ir Ir Mn Mn Ir Ir Mn Mn Ir Ir Mn Mn Ir Ir Mn Mn Ir Ir Mn Mn Ir", "substrate_atoms": 64, "positions_from_the_learned_potential_A": [[0.94, 2.34, 6.81], [0.94, 4.45, 7.47], [2.83, 5.47, 7.9], [2.83, 1.81, 8.45], [0.94, 4.44, 10.43], [0.94, 0.79, 10.89], [2.83, 1.51, 11.96], [2.83, 3.78, 12.04], [2.83, 0.76, 14.11], [2.83, 4.53, 14.2], [0.94, 3.77, 15.28], [0.94, 1.37, 15.77], [2.83, 4.67, 17.6], [2.83, 2.27, 18.08], [0.94, 1.52, 19.17], [0.94, 5.28, 19.25], [0.94, 2.26, 21.32], [0.94, 4.54, 21.41], [2.83, 5.29, 22.49], [2.83, 1.65, 22.97], [0.94, 4.39, 24.81], [0.94, 0.75, 25.29], [2.83, 1.51, 26.37], [2.83, 3.78, 26.46], [2.83, 0.76, 28.53], [2.83, 4.53, 28.61], [0.96, 3.63, 29.42], [0.95, 1.22, 30.22], [1.8, 4.65, 31.61], [2.78, 2.4, 31.96], [2.96, 2.1, 34.1], [1.06, 4.3, 34.42], [0.94, 8.39, 6.81], [0.94, 10.49, 7.47], [2.83, 11.51, 7.9], [2.83, 7.85, 8.45], [0.94, 10.48, 10.43], [0.94, 6.83, 10.89], [2.83, 7.55, 11.96], [2.83, 9.82, 12.04], [2.83, 6.8, 14.11], [2.83, 10.57, 14.2], [0.94, 9.82, 15.28], [0.94, 7.41, 15.77], [2.83, 10.71, 17.6], [2.83, 8.31, 18.08], [0.94, 7.56, 19.17], [0.94, 11.33, 19.25], [0.94, 8.31, 21.32], [0.94, 10.58, 21.41], [2.83, 11.33, 22.49], [2.83, 7.69, 22.97], [0.94, 10.43, 24.81], [0.94, 6.79, 25.29], [2.83, 7.55, 26.37], [2.83, 9.82, 26.46], [2.83, 6.8, 28.53], [2.83, 10.57, 28.61], [0.94, 9.89, 29.74], [0.92, 7.54, 30.12], [2.94, 9.96, 33.68], [2.94, 7.45, 33.01], [1.06, 8.03, 34.1], [1.04, 0.25, 34.41], [1.05, 0.14, 45.03], [2.94, 10.21, 45.03], [2.94, 0.14, 43.2], [1.05, 10.21, 43.2], [1.05, 0.14, 41.37], [2.94, 10.21, 41.37], [2.94, 0.14, 39.54], [1.05, 10.21, 39.54], [1.05, 0.14, 37.7], [2.94, 10.21, 37.7], [2.94, 0.14, 35.87], [1.05, 10.21, 35.87], [1.05, 8.19, 45.03], [2.94, 6.18, 45.03], [2.94, 8.19, 43.2], [1.05, 6.18, 43.2], [1.05, 8.19, 41.37], [2.94, 6.18, 41.37], [2.94, 8.19, 39.54], [1.05, 6.18, 39.54], [1.05, 8.19, 37.7], [2.94, 6.18, 37.7], [2.94, 8.19, 35.87], [1.05, 6.18, 35.87], [1.05, 4.17, 45.03], [2.94, 2.15, 45.03], [2.94, 4.17, 43.2], [1.05, 2.15, 43.2], [1.05, 4.17, 41.37], [2.94, 2.15, 41.37], [2.94, 4.17, 39.54], [1.05, 2.15, 39.54], [1.05, 4.17, 37.7], [2.94, 2.15, 37.7], [2.94, 4.17, 35.87], [1.05, 2.15, 35.87]], "relaxed_positions_A": [[0.94, 2.34, 6.81], [0.94, 4.45, 7.47], [2.83, 5.47, 7.9], [2.83, 1.81, 8.45], [0.94, 4.44, 10.43], [0.94, 0.79, 10.89], [2.83, 1.51, 11.96], [2.83, 3.78, 12.04], [2.83, 0.76, 14.11], [2.83, 4.53, 14.2], [0.94, 3.77, 15.28], [0.94, 1.37, 15.77], [2.83, 4.67, 17.6], [2.83, 2.27, 18.08], [0.94, 1.52, 19.17], [0.94, 5.28, 19.25], [0.94, 2.26, 21.32], [0.94, 4.54, 21.41], [2.83, 5.29, 22.49], [2.83, 1.65, 22.97], [0.94, 4.39, 24.81], [0.94, 0.75, 25.29], [2.83, 1.51, 26.37], [2.83, 3.78, 26.46], [2.83, 0.76, 28.53], [2.83, 4.53, 28.61], [0.96, 3.67, 29.48], [0.96, 1.24, 30.24], [1.73, 4.66, 31.72], [2.76, 2.44, 32.01], [2.96, 2.0, 34.12], [1.05, 4.32, 34.5], [0.94, 8.39, 6.81], [0.94, 10.49, 7.47], [2.83, 11.51, 7.9], [2.83, 7.85, 8.45], [0.94, 10.48, 10.43], [0.94, 6.83, 10.89], [2.83, 7.55, 11.96], [2.83, 9.82, 12.04], [2.83, 6.8, 14.11], [2.83, 10.57, 14.2], [0.94, 9.82, 15.28], [0.94, 7.41, 15.77], [2.83, 10.71, 17.6], [2.83, 8.31, 18.08], [0.94, 7.56, 19.17], [0.94, 11.33, 19.25], [0.94, 8.31, 21.32], [0.94, 10.58, 21.41], [2.83, 11.33, 22.49], [2.83, 7.69, 22.97], [0.94, 10.43, 24.81], [0.94, 6.79, 25.29], [2.83, 7.55, 26.37], [2.83, 9.82, 26.46], [2.83, 6.8, 28.53], [2.83, 10.57, 28.61], [0.94, 9.9, 29.75], [0.92, 7.55, 30.13], [2.93, 9.99, 33.65], [2.94, 7.43, 33.0], [1.05, 8.0, 34.08], [1.02, 0.34, 34.38], [1.05, 0.15, 45.14], [2.93, 10.22, 45.14], [2.93, 0.15, 43.31], [1.05, 10.22, 43.31], [1.05, 0.15, 41.48], [2.93, 10.22, 41.48], [2.93, 0.13, 39.61], [1.05, 10.21, 39.59], [1.05, 0.14, 37.74], [2.93, 10.2, 37.69], [2.93, 0.17, 35.97], [1.04, 10.29, 35.67], [1.05, 8.21, 45.14], [2.93, 6.19, 45.14], [2.93, 8.21, 43.31], [1.05, 6.19, 43.31], [1.05, 8.21, 41.48], [2.93, 6.19, 41.48], [2.93, 8.21, 39.58], [1.05, 6.21, 39.62], [1.05, 8.24, 37.67], [2.93, 6.19, 37.78], [2.93, 8.08, 35.86], [1.05, 6.14, 36.0], [1.05, 4.18, 45.14], [2.93, 2.16, 45.14], [2.93, 4.18, 43.31], [1.05, 2.16, 43.31], [1.05, 4.18, 41.48], [2.93, 2.16, 41.48], [2.94, 4.18, 39.64], [1.05, 2.14, 39.62], [1.05, 4.15, 37.81], [2.94, 2.16, 37.78], [2.93, 4.2, 35.96], [1.06, 2.2, 35.91]], "largest_force_eV_per_A": 0.029}, "notes_on_the_results": {"warnings": ["The joined cell has rearranged, moving an atom of Cu in CuSbS₂ by 1.9 Å, and another search could end elsewhere.", "The crystals have begun to react or mix, and the values include that. These atoms have lost at least half of their shortest bonds to their own crystal, and are bonded to the other: 1 S of CuSbS₂ (from Cu to Ir)."]}, "run_times": ["structure search with the learned potential PET-MAD and D3 (100 atoms): 264 s on 16 vCPUs (AMD EPYC).", "r²SCAN+rVV10 potentials and edges of a bulk crystal in our DFT code (16 atoms): 7 s on 16 vCPUs (AMD EPYC).", "HSE06 band edges of a bulk crystal in our DFT code (16 atoms): 11 s on 16 vCPUs (AMD EPYC).", "r²SCAN+rVV10 relaxation of a slab in our DFT code, 5 runs (36 to 100 atoms): 53 to 1,806 s each on 16 vCPUs (AMD EPYC, Intel Xeon).", "r²SCAN+rVV10 single point of a slab in our DFT code, 2 runs (100 atoms): 684 to 1,060 s each on 60 vCPUs (Intel Xeon).", "r²SCAN+rVV10 single point of a slab in our DFT code, 3 runs (36 to 64 atoms): 27 to 244 s each on 16 vCPUs (AMD EPYC, Intel Xeon)."]}